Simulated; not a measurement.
{"title": "Ordered monolayers of R–OH (R = octyl) on bare GaN(10-10)", "method": "Plane-wave PAW DFT in VASP 6.6.1, at 0 K with no vibrations. rev-vdW-DF2 relaxed the structures, and r²SCAN+rVV10, optB88-vdW and BEEF-vdW are single points on those. The three vdW-DFs use VASP's recommended PAW datasets at 500 eV, and r²SCAN+rVV10 harder ones at 600 eV. The single points have real-space projectors, a dipole correction and on a metal a finer mesh of k-points than the relaxations. Smearing is Gaussian, of 0.15 eV on a metal and otherwise 0.03, and energies are extrapolated to none. At each density, rigid molecules with extended chains were packed from random starts, the learned potential PET-MAD-S with D3 relaxed and varied the best of those, and DFT relaxed the lowest few. The free molecule is the lowest of up to four conformers, with its chain extended. A second search on the potential began from the lowest arrangements of the heads and their protons that it had found with ethyl tails.", "known_errors": "This kind of calculation missed our marks against measured monolayers, each of which was compared at its measured density, or else at the one with the lowest energy per molecule. For 33 layers the change of work function was off by 0.5 to 0.6 eV (69 to 87%, by the functional), mostly too negative, which is about as poor as guessing one value. Only 8 of those were measured from a clean face, and there rev-vdW-DF2 was off by 0.4 eV (56%). The tilts of 22 were off by 23° (109%), mostly too large. The thicknesses of 13 were off by 18%, and the densities of 18 by 19%, both mostly too small. The energies are unchecked. A second, harder search of 55 random layers found a packing over 0.1 eV lower for 3 of them, by up to 0.3 eV (16%). It moved their changes of work function, which depend strongly on the packing, by about 0.14 eV (12%) on average, and by up to 1.6 eV. Finer k-points moved 16 layers' energies by at most 0.02 eV (0.3% on average). The layer is a perfect crystal with at most three molecules in its cell, on a flat face. So small a cell can space the heads unevenly, which overstates a layer's crowding. A real layer has disordered chains, domains and pinholes, and may rebuild the face, as thiolates do on Cu, Ag and Au by binding adatoms. The search started from the stated form of the head, with acidic protons free to move, so another form may be lower. No barrier to forming the layer, or to its falling apart, was calculated. The energies leave out the entropy that a gas loses on binding, and any solvent, so they don't by themselves say which density forms. ", "face": {"name": "bare GaN(10-10)", "made": "The slab was cut from the bulk crystal, with 4 bilayers and a bare, relaxed back. The lowest 2 are held. It keeps the lattice constants of r²SCAN+rVV10, and was relaxed again in each layer's own cell."}, "molecule": {"formula": "C₈H₁₈O", "smiles": "OCCCCCCCC", "R": "octyl"}, "equation": "R–OH → RO* + H*", "notation": "* marks what is on the face, and a negative energy is downhill from the clean face and the gas. The H* is on one of the face's anions. A tilt is from the face's normal, and the thickness runs from the clean face's highest atom to each molecule's highest, both other than H, and is averaged over the cell's molecules. The change of work function is that of the vacuum level over the face, against that under the slab. It leaves out band bending.", "layers": [{"molecules_per_nm²": 4.06, "area_per_molecule_Å²": 24.7, "molecules_in_the_cell": 2, "k_points": "2×3", "energy_of_the_equation_per_molecule_eV": {"rev-vdW-DF2": -3.01, "r²SCAN+rVV10": -3.22, "optB88-vdW": -3.37, "BEEF-vdW": -2.72}, "energy_per_area_in_rev-vdW-DF2_eV_per_nm²": -12.2, "change_of_work_function_eV": {"rev-vdW-DF2": -0.33, "r²SCAN+rVV10": -0.25, "optB88-vdW": -0.32, "BEEF-vdW": -0.19}, "tilt_of_each_tail_degrees": [46, 46], "thickness_Å": 8.7, "gauche_bonds_within_the_cell's_tails": 0, "each_molecule's_bonds_to_the_face_Å": ["O–Ga 1.85", "O–Ga 1.84"], "packings_relaxed_with_the_potential": 429, "DFT's_other_packings_above_it_eV_per_molecule": [0.08, 0.11]}, {"molecules_per_nm²": 3.04, "area_per_molecule_Å²": 32.9, "molecules_in_the_cell": 1, "k_points": "3×3", "energy_of_the_equation_per_molecule_eV": {"rev-vdW-DF2": -3.02, "r²SCAN+rVV10": -3.22, "optB88-vdW": -3.35, "BEEF-vdW": -2.79}, "energy_per_area_in_rev-vdW-DF2_eV_per_nm²": -9.2, "change_of_work_function_eV": {"rev-vdW-DF2": -0.06, "r²SCAN+rVV10": 0.0, "optB88-vdW": -0.05, "BEEF-vdW": 0.05}, "tilt_of_each_tail_degrees": [57], "thickness_Å": 7.3, "gauche_bonds_within_the_cell's_tails": 0, "each_molecule's_bonds_to_the_face_Å": ["O–Ga 1.84"], "packings_relaxed_with_the_potential": 196, "DFT's_other_packings_above_it_eV_per_molecule": [0.0, 0.16]}, {"molecules_per_nm²": 2.43, "area_per_molecule_Å²": 41.1, "molecules_in_the_cell": 2, "k_points": "2×2", "energy_of_the_equation_per_molecule_eV": {"rev-vdW-DF2": -2.93, "r²SCAN+rVV10": -3.14, "optB88-vdW": -3.26, "BEEF-vdW": -2.69}, "energy_per_area_in_rev-vdW-DF2_eV_per_nm²": -7.1, "change_of_work_function_eV": {"rev-vdW-DF2": -0.29, "r²SCAN+rVV10": -0.24, "optB88-vdW": -0.28, "BEEF-vdW": -0.2}, "tilt_of_each_tail_degrees": [63, 67], "thickness_Å": 6.1, "gauche_bonds_within_the_cell's_tails": 0, "each_molecule's_bonds_to_the_face_Å": ["O–Ga 1.84", "O–Ga 1.83"], "packings_relaxed_with_the_potential": 423, "DFT's_other_packings_above_it_eV_per_molecule": [0.06, 0.12]}], "between_the_densities": {"molecules_per_nm²_with_the_lowest_energy_per_molecule": {"rev-vdW-DF2": 3.04, "r²SCAN+rVV10": 4.06, "optB88-vdW": 4.06, "BEEF-vdW": 3.04}, "one_density_is_within_0.05_eV_of_the_lowest_in_every_method": true, "energy_of_each_added_molecule_eV": {"from 2.43 to 3.04 per nm²": {"rev-vdW-DF2": -3.4, "r²SCAN+rVV10": -3.5, "optB88-vdW": -3.7, "BEEF-vdW": -3.2}, "from 3.04 to 4.06 per nm²": {"rev-vdW-DF2": -3.0, "r²SCAN+rVV10": -3.2, "optB88-vdW": -3.4, "BEEF-vdW": -2.5}}, "note": "An added molecule's energy is a small difference between two layers, which magnifies their errors several times."}, "structure_of_one_layer": {"molecules_per_nm²": 4.06, "cell_Å": [[8.376, 4.547, 0.0], [-2.469, 4.547, 0.0], [0.0, 0.0, 42.0]], "atoms_Å": ["Ga 4.11 2.42 1.25 held", "N 3.26 3.99 1.00 held", "Ga 4.36 5.29 1.80 held", "N 3.43 7.00 1.88 held", "Ga 5.57 3.05 3.78 held", "N 4.65 4.75 3.73 held", "Ga 5.75 6.06 4.62 held", "N 4.81 7.78 4.65 held", "Ga 4.50 8.34 6.51", "N 6.03 5.51 6.50", "Ga -1.25 2.28 7.40", "N -2.18 3.99 7.43", "Ga -2.43 4.57 9.32", "N -0.93 1.71 9.27", "Ga 0.11 3.15 9.96", "N -0.77 4.74 10.20", "Ga 6.90 3.93 1.25 held", "N 6.05 5.51 1.00 held", "Ga -1.23 2.26 1.80 held", "N -2.16 3.97 1.88 held", "Ga -0.01 0.02 3.78 held", "N -0.94 1.72 3.73 held", "Ga 0.16 3.03 4.62 held", "N -0.77 4.75 4.65 held", "Ga -1.07 5.31 6.52", "N 0.46 2.48 6.49", "Ga 1.57 3.80 7.40", "N 0.63 5.52 7.43", "Ga 0.29 6.04 9.32", "N 1.88 3.23 9.26", "Ga 2.94 4.52 10.27", "N 2.03 6.24 10.19", "Ga 1.32 0.90 1.25 held", "N 0.46 2.48 1.00 held", "Ga 1.56 3.78 1.80 held", "N 0.64 5.49 1.88 held", "Ga 2.78 1.54 3.78 held", "N 1.86 3.24 3.73 held", "Ga 2.95 4.55 4.62 held", "N 2.02 6.26 4.65 held", "Ga 1.72 6.83 6.51", "N 3.27 4.00 6.49", "Ga 4.35 5.31 7.45", "N 3.41 7.03 7.45", "Ga 3.10 7.59 9.30", "N 4.64 4.75 9.32", "Ga 5.76 6.05 10.23", "N 4.83 7.76 10.18", "O 3.75 9.96 11.91", "C 4.65 10.70 12.72", "C 5.75 9.81 13.28", "C 6.59 10.50 14.35", "C 7.67 9.57 14.93", "C 8.35 10.15 16.17", "C 9.40 9.21 16.78", "C 10.01 9.74 18.07", "C 11.05 8.79 18.67", "H 5.13 11.56 12.16", "H 4.09 11.19 13.55", "H 6.40 9.46 12.45", "H 5.26 8.91 13.71", "H 5.93 10.84 15.17", "H 7.07 11.40 13.93", "H 7.20 8.60 15.20", "H 8.42 9.35 14.15", "H 8.82 11.12 15.92", "H 7.58 10.38 16.93", "H 8.93 8.22 16.97", "H 10.20 9.02 16.04", "H 10.46 10.73 17.89", "H 9.20 9.91 18.81", "H 10.61 7.81 18.90", "H 11.88 8.62 17.96", "H 11.48 9.19 19.60", "O 2.97 3.65 11.89", "C 3.48 4.18 13.12", "C 4.53 3.24 13.69", "C 5.15 3.75 14.99", "C 6.22 2.81 15.56", "C 6.94 3.37 16.78", "C 8.01 2.44 17.34", "C 8.75 3.02 18.55", "C 9.82 2.08 19.11", "H 3.94 5.18 12.97", "H 2.64 4.30 13.83", "H 5.33 3.12 12.94", "H 4.07 2.24 13.85", "H 4.37 3.91 15.75", "H 5.61 4.74 14.81", "H 5.75 1.84 15.81", "H 6.96 2.58 14.76", "H 7.40 4.35 16.51", "H 6.20 3.60 17.57", "H 7.55 1.47 17.62", "H 8.75 2.21 16.54", "H 9.21 3.98 18.27", "H 8.02 3.26 19.34", "H 9.38 1.13 19.44", "H 10.57 1.84 18.34", "H 10.35 2.53 19.96", "H 1.78 6.60 11.13", "H 4.64 8.15 11.13"]}, "run_times": ["rev-vdW-DF2 relaxation of a molecule in VASP, with the learned potential PET-MAD-S choosing the steps, 2 runs (27 atoms): 233 to 370 s each on 32 vCPUs (AMD EPYC).", "single points of a molecule in VASP, in rev-vdW-DF2, optB88-vdW, BEEF-vdW (27 atoms): 374 s on 32 vCPUs (AMD EPYC).", "single points of a molecule in VASP, in r²SCAN+rVV10 (27 atoms): 314 s on 32 vCPUs (Intel Xeon).", "search over packings with the learned potential PET-MAD-S and D3, 12 runs (66 to 134 atoms): 479 to 1,270 s each on 32 vCPUs (AMD EPYC, Intel Xeon).", "rev-vdW-DF2 relaxation in VASP, with the learned potential PET-MAD-S choosing the steps, 12 runs (59 to 134 atoms): 234 to 2,689 s each on 32 vCPUs (AMD EPYC, Intel Xeon).", "rev-vdW-DF2 relaxation in VASP, with the learned potential PET-MAD-S choosing the steps, 6 runs (32 to 48 atoms): 454 to 809 s each on 16 vCPUs (AMD EPYC, Intel Xeon).", "single points in VASP, in rev-vdW-DF2, optB88-vdW, BEEF-vdW, 4 runs (59 to 134 atoms): 468 to 2,449 s each on 32 vCPUs (AMD EPYC, Intel Xeon).", "single points in VASP, in r²SCAN+rVV10, 6 runs (32 to 134 atoms): 812 to 8,522 s each on 32 vCPUs (AMD EPYC, Intel Xeon).", "single points in VASP, in rev-vdW-DF2, with spin, 3 runs (59 to 134 atoms): 230 to 1,250 s each on 32 vCPUs (AMD EPYC).", "single points in VASP, in rev-vdW-DF2, optB88-vdW, BEEF-vdW, 2 runs (32 to 48 atoms): 647 to 1,354 s each on 16 vCPUs (AMD EPYC).", "search over packings with the learned potential PET-MAD-S and D3, 6 runs (41 to 59 atoms): 122 to 304 s each on 16 vCPUs (AMD EPYC, Intel Xeon)."]}